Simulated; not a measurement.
{"material": "Fm-3m Ni(110) on F-43m InAs(110)", "family": "metals on semiconductors and insulators", "design": {"substrate": "InAs", "film": "Ni", "fit": 1}, "method": "One abrupt interface between two stoichiometric slabs in vacuum, at 0 K, with the film strained to the substrate. Indices are on the axes of each space group's standard setting. Each crystal was relaxed beforehand in r²SCAN+rVV10 in VASP. The learned potential PET-MAD ranked its faces and endings, and with D3 chose the arrangement, and but for magnetic metals and some other magnets set the film's thinning and inner displacements and each slab's far face, which DFT holds as they are. r²SCAN+rVV10 in our DFT code (PAW, 480 eV, dipole correction) relaxed up to 6 Å on each side of the interface, and the same atoms of each slab alone, for up to three pairs of endings. The values are those of the pair with the highest work of separation less the cost of its two cuts, which is the potential's less what the bare slabs gain in DFT. Band edges are those of the unstrained bulk crystals in HSE06, plus any spin–orbit shift from r²SCAN in VASP, lined up by the atoms' potentials in each slab's middle, and followed to the interface along any field there.", "check_against_measurements": {"summary": "The barriers were compared with published measurements on 249 pairs, whatever face was measured and with a pair's two barriers related by its measured gap, and were 0.45 eV off for electrons and 0.53 for holes (root mean square), with the largest misses on wide gaps. Their differences between two substrates under one metal beat predicting none, though for electrons only narrowly without the gaps of over 5 eV, but those between two metals on one substrate didn't: they were 0.44 eV off against 0.38, though 70% of those measured at 0.2 eV or more had the right sign. The works were compared with those of 62 pairs, mostly from liquid drops on ceramics or glass and then raised by 28% (the median by which the solid metals' calculated surface energies exceed their liquids' measured surface tensions), and were 0.76 J/m² too high on average, most of all on nitrides, SiC and diamond, and their differences were worse than predicting none (1.04 against 0.54 J/m²). The dipole is unchecked. Where two metals' barriers were calculated to differ by 0.65 eV or more, the measured difference was typically a third of that, so a ranking of metals is the calculation's, and may not hold in real contacts. The 25 electron barriers that were calculated at 0.6 eV or less, with 1.5 eV or more for holes, were 0.5 eV too low on average. About a fifth of the library was added after this comparison: most of its magnets, ordered alloys and semimetals, every crystal of over 24 atoms, and those with Pr, Nd or a noble gas. Eleven electron barriers with those metals, seven of them Cr's, were then 0.77 eV off, or 0.43 without Cr on BN, which was 2.2 eV too low. Three more were stopped unfinished.", "properties": {"electron barrier": {"bar": "missed, with an error in a change of substrate of 0.63 eV, against a bar of 0.40 and 1.31 for predicting no change", "least_change_taken_as_resolved": "0.65 eV"}, "hole barrier": {"bar": "missed, with an error in a change of substrate of 0.80 eV, against a bar of 0.40 and 1.71 for predicting no change", "least_change_taken_as_resolved": "0.8 eV"}}, "failed": {"a barrier's change between two metals on one substrate": "an error of 0.44 eV, against a bar of 0.40 and 0.38 for predicting no change", "work of separation": "an error in a change of 1.04 J/m², against a bar of 0.45 and 0.54 for predicting no change"}}, "known_limit": "Against measurements of liquid metals on crystals with a gap, this method's works of separation did worse than predicting no change. They are those of ideal, clean faces, and can be many times the measured ones, above all on diamond, SiC and nitrides. Our DFT code often warns that a k-mesh, which is shifted off Γ, lacks the crystal's symmetry. For 107 bulk crystals with that warning, the HSE06 gaps were within 0.1 eV of VASP's. Its effect on the slabs is untested.", "warnings": ["Nothing tests whether the two crystals would react, or whether this interface could be grown. Other faces, endings or oxygen contents can give very different values."], "caution": "Some of these results are doubtful; see the notes after them.", "substrate": {"formula": "InAs", "space_group": "F-43m", "lattice_lengths_A": [6.088, 6.088, 6.088], "face": "(110)", "cells_in_the_ending": 1, "outer_planes_before_relaxing": "InAs, InAs at 2.2 Å", "hse06_gap_eV": 0.29, "r2scan_rvv10_gap_without_spin_orbit_coupling_eV": 0.12, "spin_orbit_coupling_included": true, "bare_ionisation_energy_eV": 5.13, "bare_electron_affinity_eV": 4.84}, "film": {"formula": "Ni", "space_group": "Fm-3m", "lattice_lengths_A": [3.469, 3.469, 3.469], "face": "(110)", "cells_in_the_ending": 1, "outer_planes_before_relaxing": "Ni, Ni at 1.2 Å, Ni at 2.5 Å", "note": "The lattice lengths are the unstrained crystal's, and the bare levels the strained film's.", "bare_work_function_eV": 4.34}, "fit": "3 cells of Ni(110) on 1 of InAs(110), with [1-1-2] along [1-10], in 26.2 Å² and 52 atoms; the film is strained by +1.3% and +1.3% in the plane and −1.5% along its normal", "values": {"electron_barrier_eV": -0.47, "hole_barrier_eV": 0.76, "work_of_separation_J_per_m2": 2.72, "shortest_distance_across_A": 2.35, "interface_dipole_eV": -0.03}, "standard_errors": {"electron_barrier_eV": 0.47, "hole_barrier_eV": 0.47, "interface_dipole_eV": 0.47}, "definitions": {"electron_barrier_eV": "The substrate's conduction edge less the Fermi level.", "hole_barrier_eV": "The Fermi level less the substrate's valence edge.", "work_of_separation_J_per_m2": "The energy to part the interface into two relaxed slabs, with the film still strained.", "shortest_distance_across_A": "The shortest distance between an atom of the substrate and one of the film.", "interface_dipole_eV": "How far joining raises the film's levels against the substrate's, from where a common vacuum level puts them.", "standard_errors": "Rough allowances for tied endings, a field in a slab, charge in r²SCAN's bands or a semimetal's gap on the k-mesh. They aren't statistical, and leave out the method's own error."}, "search": ["the learned potential PET-MAD, with D3's dispersion, relaxed 32 placings, and has a work of separation of 3.25 J/m² for this one", "InAs ends, before relaxing and in one cell of its face, in InAs, InAs at 2.2 Å", "in the search, ferromagnetic Ni kept its bulk's structure throughout"], "other_endings": [], "bonding": "shortest distance across 2.35 Å (Ni–As, the film's atom first); contacts within 1.17 times their covalent radii and 0.7 Å of both atoms' shortest: Ni–As 19.1 per nm² at 2.35–2.45 Å, Ni–In 19.1 per nm² at 2.54–2.71 Å", "structure": {"cell_A": [[4.305, 0.0, 0.0], [0.0, 6.088, 0.0], [0.0, 0.0, 48.0]], "symbols": "In As In As In As In As In As In As In As In As In As In As In As Ni Ni Ni Ni Ni Ni Ni Ni Ni Ni Ni Ni Ni Ni Ni Ni Ni Ni Ni Ni Ni Ni Ni Ni Ni Ni Ni Ni Ni Ni", "substrate_atoms": 22, "positions_from_the_learned_potential_A": [[0.0, 0.43, 7.65], [2.16, 1.72, 6.92], [2.16, 3.03, 9.23], [0.01, 4.55, 9.35], [0.0, 0.02, 11.5], [2.16, 1.55, 11.44], [2.15, 3.04, 13.62], [0.0, 4.57, 13.62], [4.3, 6.09, 15.77], [2.15, 1.52, 15.77], [2.15, 3.04, 17.92], [4.3, 4.57, 17.92], [0.0, 0.0, 20.08], [2.15, 1.52, 20.08], [2.15, 3.04, 22.23], [0.0, 4.57, 22.23], [4.3, 0.03, 24.32], [2.15, 1.53, 24.41], [2.12, 3.06, 26.54], [4.28, 4.57, 26.44], [0.28, 5.77, 28.73], [1.93, 2.07, 29.08], [1.82, 1.88, 41.08], [3.97, 1.88, 39.87], [1.82, 1.88, 38.67], [2.54, 5.94, 37.46], [1.82, 1.88, 36.25], [3.97, 1.88, 35.04], [1.82, 1.88, 33.83], [3.97, 1.88, 32.62], [1.82, 1.88, 31.41], [3.97, 1.88, 30.2], [3.25, 3.91, 41.08], [1.1, 3.91, 39.87], [3.25, 3.91, 38.67], [3.97, 1.88, 37.46], [3.25, 3.91, 36.25], [1.1, 3.91, 35.04], [3.25, 3.91, 33.83], [1.1, 3.91, 32.62], [3.25, 3.91, 31.41], [1.1, 3.91, 30.2], [0.38, 5.94, 41.08], [2.54, 5.94, 39.87], [0.38, 5.94, 38.67], [1.1, 3.91, 37.46], [0.38, 5.94, 36.25], [2.54, 5.94, 35.04], [0.38, 5.94, 33.83], [2.54, 5.94, 32.62], [0.38, 5.94, 31.41], [2.54, 5.94, 30.2]], "relaxed_positions_A": [[0.0, 0.43, 7.65], [2.16, 1.72, 6.92], [2.16, 3.03, 9.23], [0.01, 4.55, 9.35], [0.0, 0.02, 11.5], [2.16, 1.55, 11.44], [2.15, 3.04, 13.62], [0.0, 4.57, 13.62], [4.3, 6.09, 15.77], [2.15, 1.52, 15.77], [2.15, 3.04, 17.92], [4.3, 4.57, 17.92], [0.0, 0.0, 20.08], [2.15, 1.52, 20.08], [2.15, 3.04, 22.23], [0.0, 4.57, 22.23], [4.3, 0.04, 24.33], [2.15, 1.53, 24.4], [2.13, 3.06, 26.55], [4.29, 4.57, 26.43], [0.22, 5.69, 28.76], [1.9, 2.01, 29.04], [1.82, 1.88, 41.11], [3.97, 1.88, 39.9], [1.82, 1.88, 38.69], [2.54, 5.94, 37.48], [1.82, 1.88, 36.27], [3.97, 1.88, 35.06], [1.82, 1.88, 33.85], [3.98, 1.89, 32.62], [1.84, 1.9, 31.48], [4.01, 1.89, 30.12], [3.25, 3.91, 41.11], [1.1, 3.91, 39.9], [3.25, 3.91, 38.69], [3.97, 1.88, 37.48], [3.25, 3.91, 36.27], [1.1, 3.91, 35.07], [3.26, 3.91, 33.83], [1.11, 3.92, 32.65], [3.29, 3.94, 31.37], [1.18, 3.88, 30.27], [0.38, 5.94, 41.11], [2.54, 5.94, 39.9], [0.38, 5.94, 38.69], [1.1, 3.91, 37.48], [0.38, 5.94, 36.27], [2.54, 5.94, 35.06], [0.37, 5.94, 33.84], [2.52, 5.94, 32.63], [0.36, 5.92, 31.43], [2.45, 6.01, 30.2]], "largest_force_eV_per_A": 0.063}, "notes_on_the_results": {"warnings": ["r²SCAN all but closes InAs's gap, so its edges are less sure.", "The Fermi level has reached r²SCAN's own conduction band, whose carriers hold it back, so the barriers are less sure. The edges are read just behind the relaxed atoms.", "A negative barrier's size isn't reliable, since the edges were corrected after the charge had settled, and the k-mesh misses the band's extremum. It means that there is little or no barrier, and that the other is about the gap."]}, "run_times": ["structure search with the learned potential PET-MAD and D3 (52 atoms): 115 s on 16 vCPUs (AMD EPYC).", "r²SCAN+rVV10 potentials and edges of a bulk crystal in our DFT code (2 atoms): 4 s on 16 vCPUs (AMD EPYC).", "HSE06 band edges of a bulk crystal in our DFT code (2 atoms): 6 s on 16 vCPUs (AMD EPYC).", "r²SCAN+rVV10 relaxation of a slab in our DFT code, 3 runs (22 to 52 atoms): 26 to 681 s each on 16 vCPUs (AMD EPYC, Intel Xeon).", "r²SCAN+rVV10 single point of a slab in our DFT code, 3 runs (22 to 52 atoms): 40 to 372 s each on 16 vCPUs (AMD EPYC, Intel Xeon)."]}